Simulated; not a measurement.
{"material": "Cmcm LaRh(010) on Pm-3m Ca₃SnO(110)", "family": "metals on semiconductors and insulators", "design": {"substrate": "Ca3SnO", "film": "LaRh", "fit": 1}, "method": "One abrupt interface between two stoichiometric slabs in vacuum, at 0 K, with the film strained to the substrate. Indices are on the axes of each space group's standard setting. Each crystal was relaxed beforehand in r²SCAN+rVV10 in VASP. The learned potential PET-MAD ranked its faces and endings, and with D3 chose the arrangement, and but for magnetic metals and some other magnets set the film's thinning and inner displacements and each slab's far face, which DFT holds as they are. r²SCAN+rVV10 in our DFT code (PAW, 480 eV, dipole correction) relaxed up to 6 Å on each side of the interface, and the same atoms of each slab alone, for up to three pairs of endings. The values are those of the pair with the highest work of separation less the cost of its two cuts, which is the potential's less what the bare slabs gain in DFT. Band edges are those of the unstrained bulk crystals in HSE06, plus any spin–orbit shift from r²SCAN in VASP, lined up by the atoms' potentials in each slab's middle, and followed to the interface along any field there.", "check_against_measurements": {"summary": "The barriers were compared with published measurements on 249 pairs, whatever face was measured and with a pair's two barriers related by its measured gap, and were 0.45 eV off for electrons and 0.53 for holes (root mean square), with the largest misses on wide gaps. Their differences between two substrates under one metal beat predicting none, though for electrons only narrowly without the gaps of over 5 eV, but those between two metals on one substrate didn't: they were 0.44 eV off against 0.38, though 70% of those measured at 0.2 eV or more had the right sign. The works were compared with those of 62 pairs, mostly from liquid drops on ceramics or glass and then raised by 28% (the median by which the solid metals' calculated surface energies exceed their liquids' measured surface tensions), and were 0.76 J/m² too high on average, most of all on nitrides, SiC and diamond, and their differences were worse than predicting none (1.04 against 0.54 J/m²). The dipole is unchecked. Where two metals' barriers were calculated to differ by 0.65 eV or more, the measured difference was typically a third of that, so a ranking of metals is the calculation's, and may not hold in real contacts. The 25 electron barriers that were calculated at 0.6 eV or less, with 1.5 eV or more for holes, were 0.5 eV too low on average. About a fifth of the library was added after this comparison: most of its magnets, ordered alloys and semimetals, every crystal of over 24 atoms, and those with Pr, Nd or a noble gas. Eleven electron barriers with those metals, seven of them Cr's, were then 0.77 eV off, or 0.43 without Cr on BN, which was 2.2 eV too low. Three more were stopped unfinished.", "properties": {"electron barrier": {"bar": "missed, with an error in a change of substrate of 0.63 eV, against a bar of 0.40 and 1.31 for predicting no change", "least_change_taken_as_resolved": "0.65 eV"}, "hole barrier": {"bar": "missed, with an error in a change of substrate of 0.80 eV, against a bar of 0.40 and 1.71 for predicting no change", "least_change_taken_as_resolved": "0.8 eV"}}, "failed": {"a barrier's change between two metals on one substrate": "an error of 0.44 eV, against a bar of 0.40 and 0.38 for predicting no change", "work of separation": "an error in a change of 1.04 J/m², against a bar of 0.45 and 0.54 for predicting no change"}}, "known_limit": "Against measurements of liquid metals on crystals with a gap, this method's works of separation did worse than predicting no change. They are those of ideal, clean faces, and can be many times the measured ones, above all on diamond, SiC and nitrides.", "warnings": ["Nothing tests how far the two crystals would react in time, or whether this interface could be grown. Other faces, endings or oxygen contents can give very different values."], "caution": "Some of these results are doubtful; see the notes after them.", "substrate": {"formula": "Ca3SnO", "space_group": "Pm-3m", "lattice_lengths_A": [4.809, 4.809, 4.809], "face": "(110)", "cells_in_the_ending": 1, "outer_planes_before_relaxing": "Ca, CaSnO at 1.7 Å (the cut goes through a plane of Ca₂, and leaves it partly filled, with Ca)", "on_the_relaxed_bare_face": "each element's outermost atom lies at a depth of 0.0 Å for Ca, 1.4 Å for O and 1.4 Å for Sn", "hse06_gap_eV": 0.24, "r2scan_rvv10_gap_without_spin_orbit_coupling_eV": 0.12, "spin_orbit_coupling_included": true, "bare_ionisation_energy_eV": 1.86, "bare_electron_affinity_eV": 1.62}, "film": {"formula": "LaRh", "space_group": "Cmcm", "lattice_lengths_A": [3.966, 11.513, 4.098], "face": "(010)", "cells_in_the_ending": 1, "outer_planes_before_relaxing": "La, Rh at 0.6 Å, Rh at 2.6 Å", "on_the_relaxed_bare_face": "each element's outermost atom lies at a depth of 0.0 Å for La and 0.6 Å for Rh", "note": "The lattice lengths are the unstrained crystal's, and the bare levels the strained film's.", "bare_work_function_eV": 2.89}, "fit": "6 cells of LaRh(010) on 3 of Ca₃SnO(110), with [001] along [1-11], in 98.1 Å² and 153 atoms; the film is strained by +1.6% and −1.0% in the plane and −0.4% along its normal", "values": {"electron_barrier_eV": 0.52, "hole_barrier_eV": -0.28, "work_of_separation_J_per_m2": 0.97, "shortest_distance_across_A": 2.84, "interface_dipole_eV": 0.75}, "standard_errors": {"electron_barrier_eV": 0.28, "hole_barrier_eV": 0.28, "interface_dipole_eV": 0.28}, "definitions": {"electron_barrier_eV": "The substrate's conduction edge less the Fermi level.", "hole_barrier_eV": "The Fermi level less the substrate's valence edge.", "work_of_separation_J_per_m2": "The energy to part the interface into two relaxed slabs, with the film still strained.", "shortest_distance_across_A": "The shortest distance between an atom of the substrate and one of the film.", "interface_dipole_eV": "How far joining raises the film's levels against the substrate's, from where a common vacuum level puts them.", "standard_errors": "Rough allowances for tied endings, a field in a slab, charge in r²SCAN's bands or a semimetal's gap on the k-mesh. They aren't statistical, and leave out the method's own error."}, "search": ["the learned potential PET-MAD, with D3's dispersion, relaxed 32 placings, and has a work of separation of 1.11 J/m² for this one", "Ca₃SnO ends, before relaxing and in one cell of its face, in Ca, CaSnO at 1.7 Å (the cut goes through a plane of Ca₂, and leaves it partly filled, with Ca)", "LaRh ends, before relaxing and in one cell of its face, in La, Rh at 0.6 Å, Rh at 2.6 Å"], "other_endings": [], "bonding": "shortest distance across 2.84 Å (Rh–Ca, the film's atom first); contacts within 1.17 times their covalent radii and 0.7 Å of both atoms' shortest: Rh–Ca 6.1 per nm² at 2.84–3.62 Å, Rh–Sn 1.0 per nm² at 3.06 Å, La–Ca 11.2 per nm² at 3.20–4.00 Å, La–Sn 4.1 per nm² at 3.54–3.69 Å", "structure": {"cell_A": [[4.809, 6.801, 0.0], [-9.618, 6.801, 0.0], [0.0, 0.0, 48.0]], "symbols": "Ca Ca Sn O Ca Ca Ca Sn O Ca Ca Ca Sn O Ca Ca Ca Sn O Ca Ca Ca Sn O Ca Ca Ca Sn O Ca Ca Ca Sn O Ca Ca Ca Sn O Ca Ca Ca Sn O Ca Ca Ca Sn O Ca Ca Ca Sn O Ca Ca Ca Sn O Ca Ca Ca Sn O Ca Ca Ca Sn O Ca Ca Ca Sn O Ca Ca Ca Sn O Ca Ca Ca Sn O Ca Ca Ca Sn O Ca Ca Ca Sn O Ca Ca Ca Sn O Ca Ca Ca Sn O Ca La Rh Rh La La Rh Rh La La Rh Rh La La Rh Rh La La Rh Rh La La Rh Rh La La Rh Rh La La Rh Rh La La Rh Rh La La Rh Rh La La Rh Rh La La Rh Rh La", "substrate_atoms": 105, "positions_from_the_learned_potential_A": [[-7.22, 5.44, 7.2], [-4.81, 10.11, 8.51], [-4.81, 6.73, 8.61], [-2.41, 10.4, 8.56], [-2.41, 8.42, 10.05], [-2.41, 11.82, 10.39], [-4.81, 6.83, 11.95], [-4.81, 10.16, 11.97], [-2.41, 6.8, 11.98], [-2.4, 11.9, 13.64], [-2.4, 8.5, 13.64], [-4.81, 10.2, 15.34], [-4.81, 6.8, 15.34], [-2.4, 10.2, 15.34], [-2.4, 8.5, 17.04], [-2.4, 11.9, 17.04], [-4.81, 6.8, 18.74], [-4.81, 10.2, 18.74], [-2.4, 6.8, 18.74], [-7.21, 5.1, 20.44], [-2.4, 8.5, 20.44], [-4.81, 10.2, 22.14], [-4.81, 6.8, 22.14], [-2.4, 10.2, 22.14], [-2.4, 8.5, 23.84], [-2.4, 11.9, 23.84], [-4.81, 6.82, 25.54], [-4.81, 10.15, 25.51], [-2.44, 6.76, 25.56], [-2.34, 11.81, 27.11], [-2.46, 8.4, 27.41], [-4.84, 10.17, 28.91], [-4.98, 6.93, 29.31], [-2.44, 10.25, 28.78], [-2.56, 11.95, 30.23], [2.4, 5.44, 7.2], [-0.0, 3.31, 8.51], [-4.81, 13.53, 8.61], [2.4, 3.6, 8.56], [-7.21, 8.42, 10.05], [2.4, 5.02, 10.39], [-0.0, 0.03, 11.95], [-0.0, 3.36, 11.97], [-7.22, 6.8, 11.98], [2.4, 5.1, 13.64], [-7.21, 8.5, 13.64], [0.0, 3.4, 15.34], [0.0, 0.0, 15.34], [2.4, 3.4, 15.34], [-7.21, 8.5, 17.04], [2.4, 5.1, 17.04], [0.0, 0.0, 18.74], [-0.0, 3.4, 18.74], [-7.21, 6.8, 18.74], [2.4, 5.1, 20.44], [-7.21, 8.5, 20.44], [-0.0, 3.4, 22.14], [0.0, 0.0, 22.14], [2.4, 3.4, 22.14], [-7.21, 8.5, 23.84], [2.4, 5.1, 23.84], [0.01, 0.02, 25.53], [0.0, 3.38, 25.49], [-7.18, 6.8, 25.52], [2.35, 5.02, 27.07], [-7.21, 8.49, 27.39], [0.17, 3.29, 29.33], [-9.52, 6.85, 28.72], [2.48, 3.64, 28.93], [2.56, 5.71, 30.11], [-2.41, 5.44, 7.2], [-0.0, 10.11, 8.51], [-0.0, 6.73, 8.61], [-2.41, 3.6, 8.56], [2.4, 8.42, 10.05], [-2.41, 5.02, 10.39], [-0.0, 6.83, 11.95], [-0.0, 10.16, 11.97], [2.4, 6.8, 11.98], [-2.4, 5.1, 13.64], [-2.4, 1.7, 13.64], [0.0, 10.2, 15.34], [0.0, 6.8, 15.34], [-2.4, 3.4, 15.34], [-2.4, 1.7, 17.04], [-2.4, 5.1, 17.04], [0.0, 6.8, 18.74], [-4.81, 3.4, 18.74], [2.4, 6.8, 18.74], [-2.4, 5.1, 20.44], [-2.4, 1.7, 20.44], [-4.81, 3.4, 22.14], [0.0, 6.8, 22.14], [-2.4, 3.4, 22.14], [-2.4, 1.7, 23.84], [-2.4, 5.1, 23.84], [-0.01, 6.85, 25.55], [0.0, 10.2, 25.52], [2.4, 6.79, 25.5], [-2.37, 4.92, 27.13], [-2.36, 1.67, 27.43], [-0.07, 9.89, 29.19], [-0.05, 6.73, 28.83], [-2.48, 3.44, 28.97], [-2.45, 5.32, 30.2], [-3.51, 11.03, 40.8], [-8.72, 7.06, 40.22], [-1.91, 9.9, 38.24], [-7.13, 5.94, 37.72], [-1.97, 9.98, 35.22], [-7.15, 5.99, 34.52], [-3.8, 11.06, 32.64], [-8.92, 7.26, 32.15], [-5.92, 7.63, 40.8], [-6.32, 10.46, 40.22], [-4.32, 6.5, 38.24], [-4.72, 9.34, 37.72], [-4.29, 6.6, 35.3], [-4.83, 9.2, 34.59], [-5.91, 7.58, 32.12], [-6.51, 10.15, 32.23], [2.9, 6.5, 40.8], [-2.31, 2.53, 40.22], [-5.12, 12.17, 38.24], [-0.71, 1.4, 37.72], [-5.11, 12.12, 35.19], [-0.74, 1.43, 34.71], [2.83, 6.36, 32.91], [-2.38, 2.36, 32.06], [0.49, 3.1, 40.8], [0.1, 5.93, 40.22], [-7.52, 8.77, 38.24], [1.69, 4.8, 37.72], [-7.57, 8.69, 35.27], [1.65, 4.61, 34.74], [0.2, 3.27, 32.51], [0.1, 6.16, 32.35], [-0.31, 8.76, 40.8], [-5.52, 4.8, 40.22], [1.29, 7.64, 38.24], [-3.92, 3.67, 37.72], [1.3, 7.63, 35.32], [-3.85, 3.58, 34.79], [-0.3, 9.07, 32.52], [-5.22, 4.95, 32.57], [-2.71, 5.36, 40.8], [-3.11, 8.2, 40.22], [-1.11, 4.24, 38.24], [-1.51, 7.07, 37.72], [-1.09, 4.23, 35.26], [-1.45, 7.35, 34.7], [-2.46, 5.37, 33.0], [-3.07, 8.46, 32.0]], "relaxed_positions_A": [[-7.22, 5.44, 7.2], [-4.81, 10.11, 8.51], [-4.81, 6.73, 8.61], [-2.41, 10.4, 8.56], [-2.41, 8.42, 10.05], [-2.41, 11.82, 10.39], [-4.81, 6.83, 11.95], [-4.81, 10.16, 11.97], [-2.41, 6.8, 11.98], [-2.4, 11.9, 13.64], [-2.4, 8.5, 13.64], [-4.81, 10.2, 15.34], [-4.81, 6.8, 15.34], [-2.4, 10.2, 15.34], [-2.4, 8.5, 17.04], [-2.4, 11.9, 17.04], [-4.81, 6.8, 18.74], [-4.81, 10.2, 18.74], [-2.4, 6.8, 18.74], [-7.21, 5.1, 20.44], [-2.4, 8.5, 20.44], [-4.81, 10.2, 22.14], [-4.81, 6.8, 22.14], [-2.4, 10.2, 22.14], [-2.4, 8.5, 23.84], [-2.4, 11.9, 23.84], [-4.81, 6.81, 25.51], [-4.81, 10.15, 25.52], [-2.44, 6.76, 25.56], [-2.37, 11.8, 27.09], [-2.45, 8.39, 27.39], [-4.85, 10.11, 28.89], [-5.0, 6.87, 29.38], [-2.44, 10.24, 28.76], [-2.62, 11.92, 30.22], [2.4, 5.44, 7.2], [-0.0, 3.31, 8.51], [-4.81, 13.53, 8.61], [2.4, 3.6, 8.56], [-7.21, 8.42, 10.05], [2.4, 5.02, 10.39], [-0.0, 0.03, 11.95], [-0.0, 3.36, 11.97], [-7.22, 6.8, 11.98], [2.4, 5.1, 13.64], [-7.21, 8.5, 13.64], [0.0, 3.4, 15.34], [0.0, 0.0, 15.34], [2.4, 3.4, 15.34], [-7.21, 8.5, 17.04], [2.4, 5.1, 17.04], [0.0, 0.0, 18.74], [0.0, 3.4, 18.74], [-7.21, 6.8, 18.74], [2.4, 5.1, 20.44], [-7.21, 8.5, 20.44], [0.0, 3.4, 22.14], [0.0, 0.0, 22.14], [2.4, 3.4, 22.14], [-7.21, 8.5, 23.84], [2.4, 5.1, 23.84], [0.0, 0.02, 25.52], [0.01, 3.37, 25.51], [-7.18, 6.79, 25.51], [2.37, 5.01, 27.06], [-7.22, 8.47, 27.37], [0.17, 3.28, 29.28], [-9.51, 6.81, 28.71], [2.49, 3.63, 28.9], [2.56, 5.67, 30.1], [-2.41, 5.44, 7.2], [-0.0, 10.11, 8.51], [-0.0, 6.73, 8.61], [-2.41, 3.6, 8.56], [2.4, 8.42, 10.05], [-2.41, 5.02, 10.39], [-0.0, 6.83, 11.95], [-0.0, 10.16, 11.97], [2.4, 6.8, 11.98], [-2.4, 5.1, 13.64], [-2.4, 1.7, 13.64], [0.0, 10.2, 15.34], [0.0, 6.8, 15.34], [-2.4, 3.4, 15.34], [-2.4, 1.7, 17.04], [-2.4, 5.1, 17.04], [0.0, 6.8, 18.74], [-4.81, 3.4, 18.74], [2.4, 6.8, 18.74], [-2.4, 5.1, 20.44], [-2.4, 1.7, 20.44], [-4.81, 3.4, 22.14], [0.0, 6.8, 22.14], [-2.4, 3.4, 22.14], [-2.4, 1.7, 23.84], [-2.4, 5.1, 23.84], [0.0, 6.84, 25.54], [0.0, 10.19, 25.55], [2.4, 6.79, 25.49], [-2.35, 4.91, 27.11], [-2.36, 1.65, 27.42], [-0.07, 9.89, 29.15], [-0.03, 6.7, 28.81], [-2.48, 3.46, 28.94], [-2.42, 5.32, 30.19], [-3.52, 11.07, 40.96], [-8.73, 7.1, 40.39], [-1.92, 9.94, 38.41], [-7.13, 5.97, 37.89], [-1.94, 9.97, 35.32], [-7.11, 6.03, 34.6], [-3.72, 11.08, 32.74], [-8.91, 7.29, 32.17], [-5.93, 7.67, 40.96], [-6.33, 10.5, 40.39], [-4.33, 6.54, 38.41], [-4.73, 9.37, 37.89], [-4.31, 6.6, 35.41], [-4.83, 9.22, 34.66], [-5.96, 7.6, 32.19], [-6.49, 10.17, 32.3], [2.89, 6.54, 40.96], [-2.32, 2.57, 40.39], [-5.13, 12.21, 38.41], [-0.72, 1.44, 37.89], [-5.14, 12.17, 35.29], [-0.73, 1.43, 34.77], [2.81, 6.4, 32.92], [-2.4, 2.37, 32.11], [0.48, 3.14, 40.96], [0.09, 5.97, 40.39], [-7.53, 8.81, 38.41], [1.68, 4.84, 37.89], [-7.57, 8.75, 35.38], [1.62, 4.71, 34.79], [0.25, 3.23, 32.56], [0.09, 6.21, 32.34], [-0.32, 8.8, 40.96], [-5.52, 4.83, 40.39], [1.28, 7.68, 38.41], [-3.93, 3.71, 37.89], [1.28, 7.68, 35.42], [-3.85, 3.65, 34.87], [-0.31, 9.08, 32.67], [-5.22, 4.98, 32.54], [-2.72, 5.4, 40.96], [-3.12, 8.23, 40.39], [-1.12, 4.28, 38.41], [-1.52, 7.11, 37.89], [-1.09, 4.25, 35.32], [-1.53, 7.33, 34.78], [-2.5, 5.41, 33.03], [-3.11, 8.45, 32.09]], "largest_force_eV_per_A": 0.056}, "notes_on_the_results": {"warnings": ["Ca₃SnO's bare levels, and so the dipole, are those of its partly filled plane, and may be far from a real surface's. So may the line-up, where the crystals hardly bond.", "r²SCAN all but closes Ca₃SnO's gap, so its edges are less sure.", "The Fermi level has reached r²SCAN's own valence band, whose carriers hold it back, so the barriers are less sure. The edges are read just behind the relaxed atoms.", "A negative barrier's size isn't reliable, since the edges were corrected after the charge had settled, and the k-mesh misses the band's extremum. It means that there is little or no barrier, and that the other is about the gap."]}, "run_times": ["structure search with the learned potential PET-MAD and D3 (153 atoms): 228 s on 16 vCPUs (AMD EPYC).", "r²SCAN+rVV10 potentials and edges of a bulk crystal in our DFT code (5 atoms): 4 s on 16 vCPUs (AMD EPYC).", "HSE06 band edges of a bulk crystal in our DFT code (5 atoms): 8 s on 16 vCPUs (AMD EPYC).", "r²SCAN+rVV10 relaxation of a slab in our DFT code, 3 runs (48 to 153 atoms): 56 to 694 s each on 16 vCPUs (AMD EPYC, Intel Xeon).", "r²SCAN+rVV10 single point of a slab in our DFT code (153 atoms): 397 s on 60 vCPUs (AMD EPYC).", "r²SCAN+rVV10 single point of a slab in our DFT code, 2 runs (48 to 105 atoms): 92 to 238 s each on 16 vCPUs (AMD EPYC)."]}